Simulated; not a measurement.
{"title": "I dissolved in TiAl, between its sites and at its vacancies", "series": ["I in intermetallic compounds, at vacancies", "I in intermetallic compounds, between the sites", "Light impurities in TiAl, at Al vacancies", "Light impurities in TiAl, at Ti vacancies", "Light impurities in TiAl, between the sites"], "method": "Plane-wave PAW DFT in VASP 6.6.1, in a neutral periodic cell of the ideal crystal, of fixed size, with no spin–orbit coupling. The supercells have no spin, though PBEsol tested the guest's main structures for a moment. The learned potentials PET-MAD-S 1.6 and PET-OMat-S 1.0 proposed structures and shaped the optimiser's steps, and give none of the values. r²SCAN relaxed them with quicker settings: a coarse 2×2×2 k-mesh, a smearing of 0.2 eV, a cutoff of 400 eV, and softer PAW datasets, some with fewer semicore shells. Those also gave the guest's force constants, by central differences with the host held still. Its final energies are single points at 500 eV, with the recommended or harder datasets, on a 5×5×4 mesh in the coarse mesh's density (Harris's energy), extrapolated from a smearing of 0.1 eV to none. For those each structure was given any symmetry that it had within 0.1 Å, and stretched to those datasets' lattice, which was relaxed at 800 eV. r²SCAN+rVV10, PBEsol and RPBE gave single points at those structures on the coarse mesh, stretched to each one's own lattice (for r²SCAN+rVV10 only to first order, by the pressure), and take r²SCAN's correction for the mesh and its force constants. Each relaxed its own gases and elements.", "search": "Each potential relaxed the guest from starts all over the crystal and within 2.8 Å of each vacancy, and shook the lowest forms. Forms with a neighbour of another element in the vacancy, and the guest at that neighbour's site, were also sought. r²SCAN screened the unlike low ones by single points, and relaxed the likeliest. A lower form can be missed, and the guest meets no other defect or guest. Twenty random cases were searched again, harder and from another seed but with the same potentials. They gave no lower interstitial, and one trap that was 0.04 eV lower. ", "definitions": "A solution energy is that of putting one guest atom in the crystal, in the lowest form found, and is positive where that costs energy. It's static unless it has the zero-point energies, of the guest and the gas alone. At a vacancy the guest may take the empty site or lie beside it, and the removed atom joins its own pure element (face-centred cubic Al; hexagonal close-packed Ti), so those energies are lower in a crystal that is poor in that element, and the sites are not for one equilibrium. A binding energy is that gained when an interstitial guest meets a vacancy that is already there. A solubility is the guests per host atom in equilibrium with 1 bar of each named gas, for an ideal gas and guests that don't meet. Above about −2 it only says how far the guest's activity must fall for the solution to be dilute, and any compound that the guest forms with the host would cap it. Values at a temperature count the guest's own harmonic vibrations and its equivalent places, but not the host's vibrations, expansion, melting or changes of phase, which can be worth a decade or two. A relaxation volume is the defect's swelling of the crystal at a fixed shape: the rise in the cell's pressure times its volume, over the bulk modulus for an even scaling of the perfect crystal. A free crystal's can differ much where the crystal is anisotropic or its atoms shift under pressure, and a small one even in sign. The strain energy is roughly what the even swelling would release, and hasn't been taken off.", "known_errors": "We found no sound measurement for this sort of guest and host, so these values are unchecked. In tests, a still finer mesh moved solution and binding energies by up to 0.07 eV (6%) in eight cases, harder datasets at 600 eV by up to 0.04 eV (1%) in six, and a self-consistent density moved five solution energies by up to 0.03 eV (1%). Seventeen metals' vacancies were within 3% of a second program's. The fine mesh's own correction can be 0.6 eV (20 to 60%), so the other methods, which borrow it, aren't wholly independent. The cell's size wasn't tested. Relaxation volumes come from the coarse mesh, and were up to 12% off for five interstitials, and probably about 20% for copper's vacancy, though one doubtful test gave 50%.", "doubts": ["In tests with spin in another program, r²SCAN gave this crystal moments, alone or around a vacancy, which are probably an error of that functional. These runs leave them out.", "Some of these results are doubtful; see the notes after them."], "host": {"name": "TiAl", "structure": "CuAu type", "space_group": "P4/mmm (123)", "r²SCAN lattice constants, Å": [2.812, 2.812, 4.065], "r²SCAN bulk modulus, under a uniform stretch with no relaxation, GPa": 121, "supercell": "96 sites, about 11 Å or more from their images", "formation energy, eV per atom": {"r²SCAN": -0.45, "r²SCAN+rVV10": -0.45, "PBEsol": -0.41, "RPBE": -0.4}, "r²SCAN mean Bader charges, e": {"Ti": 0.76, "Al": -0.76}}, "forms": {"as an interstitial": {"solution energy, eV": {"from I₂ gas": {"static": {"r²SCAN": 6.34, "r²SCAN+rVV10": 6.11, "PBEsol": 5.52, "RPBE": 6.2}, "with zero-point energies": {"r²SCAN": 6.35, "r²SCAN+rVV10": 6.12, "PBEsol": 5.55, "RPBE": 6.23}}, "from HI, leaving H₂": {"static": {"r²SCAN": 6.42, "r²SCAN+rVV10": 6.17, "PBEsol": 5.61, "RPBE": 6.24}, "with zero-point energies": {"r²SCAN": 6.43, "r²SCAN+rVV10": 6.19, "PBEsol": 5.63, "RPBE": 6.27}}}, "agreement": "r²SCAN, r²SCAN+rVV10, PBEsol and RPBE put the static solution energy from I₂ gas from 5.52 to 6.34 eV, a spread of 13% of r²SCAN's value.", "log₁₀ of the solubility in this form": {"under I₂": {"100 °C": {"r²SCAN": -90.3, "r²SCAN+rVV10": -87.2, "PBEsol": -80.3, "RPBE": -89.2}, "400 °C": {"r²SCAN": -52.0, "r²SCAN+rVV10": -50.2, "PBEsol": -46.7, "RPBE": -51.4}, "800 °C": {"r²SCAN": -34.1, "r²SCAN+rVV10": -33.0, "PBEsol": -30.9, "RPBE": -33.8}}, "under HI and H₂": {"100 °C": {"r²SCAN": -92.0, "r²SCAN+rVV10": -88.7, "PBEsol": -82.1, "RPBE": -90.4}, "400 °C": {"r²SCAN": -53.1, "r²SCAN+rVV10": -51.3, "PBEsol": -47.9, "RPBE": -52.3}, "800 °C": {"r²SCAN": -35.0, "r²SCAN+rVV10": -33.8, "PBEsol": -31.8, "RPBE": -34.5}}}, "r²SCAN's lowest form": {"form": "The guest is on a site of Al, 0.02 Å from its centre. Site with no atom of its own within 0.7 Å: Al (4.0 Å from the guest). An atom of Al (4.2 Å from the guest) lies off the sites, or shares one. An atom of Al (4.2 Å from the guest) lies off the sites, or shares one.", "guest's nearest atoms' distances, Å": {"Ti": [2.88, 2.88, 2.88, 2.88, 2.89, 2.89, 2.9, 2.9], "Al": [2.96, 2.96, 3.0, 3.0]}, "guest's Bader charge, e": -1.3, "guest's Bader volume, Å³": 27.1, "quanta of the guest's vibrations, meV": [14, 15, 15], "relaxation volume, Å³": 32.1, "strain energy of the fixed cell, eV": 0.25, "atoms around the guest (x y z from it, Å)": "Ti 1.43 -1.41 -2.06; Ti -1.41 1.43 -2.06; Ti 1.43 -1.41 2.06; Ti -1.41 1.43 2.06; Ti 1.56 1.56 -1.87; Ti 1.56 1.56 1.87; Ti -1.43 -1.43 -2.08; Ti -1.43 -1.43 2.08; Al 0.02 -2.96 0.00; Al -2.96 0.02 0.00; Al -0.27 2.99 0.00; Al 2.99 -0.27 0.00"}, "other low forms": [{"static energy over that form, eV": {"r²SCAN": 0.19, "r²SCAN+rVV10": 0.22, "PBEsol": -0.18, "RPBE": -0.08}, "in r²SCAN": {"form": "The guest lies 1.11 Å from the nearest site, which is one of Al. Site with no atom of its own within 0.7 Å: Al (1.1 Å from the guest). An atom of Al (2.4 Å from the guest) lies off the sites, or shares one.", "guest's nearest atoms' distances, Å": {"Al": [2.4, 2.99, 3.09, 3.09, 3.09, 3.09], "Ti": [2.53, 2.53, 2.53, 2.53]}, "guest's Bader charge, e": -1.44, "guest's Bader volume, Å³": 25.8, "quanta of the guest's vibrations, meV": [24, 24, 28], "relaxation volume, Å³": 40.4, "strain energy of the fixed cell, eV": 0.4, "atoms around the guest (x y z from it, Å)": "Al 0.00 0.00 -2.40; Ti -1.59 1.59 1.16; Ti -1.59 -1.59 1.16; Ti 1.59 1.59 1.16; Ti 1.59 -1.59 1.16; Al 0.00 0.00 2.99; Al -2.85 0.00 -1.20; Al 2.85 0.00 -1.20; Al 0.00 2.85 -1.20; Al 0.00 -2.85 -1.20"}}]}, "at the Al vacancy": {"lone vacancy's formation energy, eV": {"r²SCAN": 3.06, "r²SCAN+rVV10": 3.13, "PBEsol": 2.88, "RPBE": 2.72}, "solution energy, with the making of the vacancy, eV": {"from I₂ gas": {"static": {"r²SCAN": 2.52, "r²SCAN+rVV10": 2.24, "PBEsol": 1.89, "RPBE": 2.75}, "with zero-point energies": {"r²SCAN": 2.54, "r²SCAN+rVV10": 2.26, "PBEsol": 1.9, "RPBE": 2.77}}, "from HI, leaving H₂": {"static": {"r²SCAN": 2.6, "r²SCAN+rVV10": 2.31, "PBEsol": 1.97, "RPBE": 2.79}, "with zero-point energies": {"r²SCAN": 2.61, "r²SCAN+rVV10": 2.32, "PBEsol": 1.98, "RPBE": 2.81}}}, "binding energy, eV": {"static": {"r²SCAN": 6.88, "r²SCAN+rVV10": 6.99, "PBEsol": 6.51, "RPBE": 6.17}, "with zero-point energies": {"r²SCAN": 6.88, "r²SCAN+rVV10": 6.99, "PBEsol": 6.53, "RPBE": 6.19}}, "agreement": "r²SCAN, r²SCAN+rVV10, PBEsol and RPBE put the static binding energy from 6.17 to 6.99 eV, a spread of 12% of r²SCAN's value.", "log₁₀ of the vacancies per host atom that would trap half of the guests": {"100 °C": {"r²SCAN": -92.6, "r²SCAN+rVV10": -94.1, "PBEsol": -88.6, "RPBE": -83.8}, "400 °C": {"r²SCAN": -51.2, "r²SCAN+rVV10": -52.0, "PBEsol": -49.3, "RPBE": -46.3}, "800 °C": {"r²SCAN": -32.0, "r²SCAN+rVV10": -32.5, "PBEsol": -30.9, "RPBE": -28.9}}, "in r²SCAN": {"form": "The guest is on a site of Al, 0.0 Å from its centre.", "guest's nearest atoms' distances, Å": {"Ti": [2.88, 2.88, 2.88, 2.88, 2.88, 2.88, 2.88, 2.88], "Al": [2.97, 2.97, 2.97, 2.97]}, "guest's Bader charge, e": -1.32, "guest's Bader volume, Å³": 27.0, "quanta of the guest's vibrations, meV": [15, 15, 15], "relaxation volume, Å³": 7.7, "strain energy of the fixed cell, eV": 0.01, "atoms around the guest (x y z from it, Å)": "Ti 1.43 -1.43 -2.05; Ti 1.43 1.43 -2.05; Ti -1.43 -1.43 -2.05; Ti -1.43 1.43 -2.05; Ti 1.43 1.43 2.05; Ti 1.43 -1.43 2.05; Ti -1.43 1.43 2.05; Ti -1.43 -1.43 2.05; Al 0.00 2.97 0.00; Al 0.00 -2.97 0.00; Al -2.97 0.00 0.00; Al 2.97 0.00 0.00"}}, "at the Ti vacancy": {"lone vacancy's formation energy, eV": {"r²SCAN": 2.07, "r²SCAN+rVV10": 2.14, "PBEsol": 1.97, "RPBE": 1.8}, "solution energy, with the making of the vacancy, eV": {"from I₂ gas": {"static": {"r²SCAN": 2.64, "r²SCAN+rVV10": 2.37, "PBEsol": 1.94, "RPBE": 2.79}, "with zero-point energies": {"r²SCAN": 2.66, "r²SCAN+rVV10": 2.39, "PBEsol": 1.96, "RPBE": 2.81}}, "from HI, leaving H₂": {"static": {"r²SCAN": 2.72, "r²SCAN+rVV10": 2.44, "PBEsol": 2.03, "RPBE": 2.83}, "with zero-point energies": {"r²SCAN": 2.73, "r²SCAN+rVV10": 2.45, "PBEsol": 2.04, "RPBE": 2.85}}}, "binding energy, eV": {"static": {"r²SCAN": 5.77, "r²SCAN+rVV10": 5.88, "PBEsol": 5.55, "RPBE": 5.21}, "with zero-point energies": {"r²SCAN": 5.77, "r²SCAN+rVV10": 5.88, "PBEsol": 5.56, "RPBE": 5.23}}, "agreement": "r²SCAN, r²SCAN+rVV10, PBEsol and RPBE put the static binding energy from 5.21 to 5.88 eV, a spread of 12% of r²SCAN's value.", "log₁₀ of the vacancies per host atom that would trap half of the guests": {"100 °C": {"r²SCAN": -78.5, "r²SCAN+rVV10": -79.9, "PBEsol": -76.5, "RPBE": -71.7}, "400 °C": {"r²SCAN": -43.7, "r²SCAN+rVV10": -44.5, "PBEsol": -42.9, "RPBE": -40.0}, "800 °C": {"r²SCAN": -27.6, "r²SCAN+rVV10": -28.1, "PBEsol": -27.2, "RPBE": -25.3}}, "in r²SCAN": {"form": "The guest is on a site of Al, 0.1 Å from its centre. An atom of Al (3.1 Å from the guest) stands on a site of Ti.", "guest's nearest atoms' distances, Å": {"Ti": [2.79, 2.84, 2.84, 2.88, 2.88, 2.88, 2.92], "Al": [2.94, 2.94, 3.0, 3.0, 3.14]}, "guest's Bader charge, e": -1.28, "guest's Bader volume, Å³": 27.1, "quanta of the guest's vibrations, meV": [15, 16, 16], "relaxation volume, Å³": 7.5, "strain energy of the fixed cell, eV": 0.01, "atoms around the guest (x y z from it, Å)": "Ti 1.40 -1.40 -1.97; Ti 1.41 1.48 -1.97; Ti -1.48 -1.41 -1.97; Ti -1.45 1.45 -2.02; Ti -1.45 -1.27 2.14; Ti 1.27 1.45 2.14; Ti 1.41 -1.41 2.14; Al 2.94 0.03 0.10; Al -0.03 -2.94 0.10; Al -2.99 0.01 0.08; Al -0.01 2.99 0.08; Al -1.51 1.51 2.30"}}}, "notes_on_the_results": {"doubts": ["In the lowest interstitial at least one of the host's atoms has left its own site, which may take a high barrier. The values assume that such an atom stays near, though it may go off altogether and leave the guest with a vacancy.", "The fixed cell holds 0.25 eV of strain with the lowest interstitial, and in a larger one its energy would probably be lower by half of that or more."]}, "run_times": ["a perfect crystal, relaxed in r²SCAN in VASP, 4 runs (1 to 2 atoms): 39 to 251 s each on 32 vCPUs (AMD EPYC).", "a perfect crystal, relaxed in PBEsol in VASP, 3 runs (1 to 2 atoms): 27 to 151 s each on 32 vCPUs (AMD EPYC, Intel Xeon).", "a perfect crystal, relaxed in RPBE in VASP, 3 runs (1 to 2 atoms): 27 to 138 s each on 32 vCPUs (AMD EPYC).", "a perfect crystal, relaxed in r²SCAN+rVV10 in VASP, 3 runs (1 to 2 atoms): 52 to 262 s each on 32 vCPUs (AMD EPYC).", "a reference gas, relaxed in r²SCAN in VASP, with its vibrations, 3 runs (2 atoms): 191 to 381 s each on 16 vCPUs (AMD EPYC, Intel Xeon).", "a reference gas, relaxed in PBEsol in VASP, with its vibrations, 3 runs (2 atoms): 65 to 195 s each on 16 vCPUs (AMD EPYC).", "a reference gas, relaxed in RPBE in VASP, with its vibrations, 3 runs (2 atoms): 65 to 102 s each on 16 vCPUs (AMD EPYC).", "a reference gas, relaxed in r²SCAN+rVV10 in VASP, with its vibrations, 3 runs (2 atoms): 435 to 550 s each on 16 vCPUs (AMD EPYC, Intel Xeon).", "single points in r²SCAN and r²SCAN+rVV10 in VASP, with Bader charges by critic2, and r²SCAN's levels on the fine mesh, 12 runs (95 to 97 atoms): 2,864 to 6,227 s each on 32 vCPUs (AMD EPYC, Intel Xeon).", "a PBEsol single point in VASP, on the coarse mesh, 12 runs (95 to 97 atoms): 450 to 784 s each on 16 vCPUs (AMD EPYC, Intel Xeon).", "a RPBE single point in VASP, on the coarse mesh, 12 runs (95 to 97 atoms): 480 to 834 s each on 16 vCPUs (AMD EPYC, Intel Xeon).", "a search for forms and paths with the learned potential PET-MAD-S 1.6, which only proposes structures (97 atoms): 1,528 s on 8 vCPUs (AMD EPYC).", "a search for forms and paths with the learned potential PET-OMat-S 1.0, which only proposes structures (97 atoms): 584 s on 8 vCPUs (AMD EPYC).", "the choice of the next runs, with any further paths from the learned potential PET-MAD-S 1.6, 14 runs: 2 to 7 s each on 4 vCPUs (AMD EPYC, Intel Xeon).", "a r²SCAN single point in VASP, to screen a proposed structure, 75 runs (95 to 97 atoms): 449 to 2,373 s each on 16 vCPUs (AMD EPYC, Intel Xeon).", "a r²SCAN relaxation in VASP, with the guest's force constants, 4 runs (96 to 97 atoms): 1,440 to 3,326 s each on 32 vCPUs (AMD EPYC, Intel Xeon).", "a r²SCAN search for a saddle in VASP, with the guest's force constants and a descent to its ends, 9 runs (97 atoms): 1,371 to 14,885 s each on 32 vCPUs (AMD EPYC, Intel Xeon).", "a r²SCAN search for a saddle in VASP, from an elastic band, with the guest's force constants and a descent to its ends, 2 runs (97 atoms): 20,223 to 31,817 s each on 32 vCPUs (AMD EPYC).", "PBEsol single points in VASP, with and without spin, 4 runs (96 to 97 atoms): 1,226 to 1,529 s each on 16 vCPUs (AMD EPYC, Intel Xeon).", "a search for single sites' forms with the learned potential PET-MAD-S 1.6, which only proposes structures, 2 runs (95 atoms): 274 to 275 s each on 4 vCPUs (AMD EPYC).", "a search for single sites' forms with the learned potential PET-OMat-S 1.0, which only proposes structures, 2 runs (95 atoms): 157 to 168 s each on 4 vCPUs (AMD EPYC).", "a r²SCAN relaxation in VASP, 3 runs (95 atoms): 1,170 to 1,237 s each on 32 vCPUs (AMD EPYC, Intel Xeon).", "a search for the guest's forms at a vacancy with the learned potential PET-MAD-S 1.6, which only proposes structures, 4 runs (96 atoms): 130 to 278 s each on 8 vCPUs (AMD EPYC, Intel Xeon).", "a search for the guest's forms at a vacancy with the learned potential PET-OMat-S 1.0, which only proposes structures, 2 runs (96 atoms): 94 to 100 s each on 8 vCPUs (AMD EPYC)."]}